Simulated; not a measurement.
{"formula": "CoTa2Se5", "space_group": "Cmcm", "property": "magnetic ground state among collinear orders", "method": {"name": "r²SCAN+rVV10", "program": "dft", "known_error": "On metals of V to Ni other than oxides and halides in our tests, it told rightly whether a magnet has a net moment or is an antiferromagnet in 82 of 96, made strong magnets' net moments 14% too large on average, and gave moments to 13 of 22 that have no magnetic order. Its competing phases and elements may have used any of our builds. Put on one zero, their energies agreed within 0.13 meV per atom in nine of ten, but about one magnetic run in fifty ended in another state."}, "notes": ["The moments are spins alone, and a site's is that within a sphere whose radius is about 0.4 of its atom's shortest bond.", "The values with spin–orbit coupling rest on a further run, with no atom moved and the spins started along c. All the others leave it out.", "Moments that are too large can reverse the polarisation's sign, as they do in iron.", "In our tests, without rVV10, r²SCAN made most magnetic metals' net moments too large, a few by over half. A weak moment can be several times too large, and even a large one may not be real.", "Without a U, r²SCAN+rVV10 can turn an insulating sulfide or selenide with moments into a metal, as r²SCAN did GaV₄S₈ in our tests, though most such metals had no gap in HSE06 either."], "caution": "Some of these results are doubtful; see the notes after them.", "structure": {"cell": {"a": 3.446, "b": 13.044, "c": 15.673}, "sites": [["Co", "4c", 0, 0.2004, 0.25], ["Ta", "8f", 0, 0.2791, 0.6117], ["Se", "4c", 0, 0.8271, 0.25], ["Se", "8f", 0, 0.0804, 0.1386], ["Se", "8f", 0, 0.3517, 0.0483]], "relaxed_in": "r²SCAN+rVV10", "starting_structure": "a guess, made by putting other elements into another crystal's structure, and relaxing or resizing it with learned potentials"}, "values": {"magnetic_order": "ferromagnetic", "kind_of_order_is_decided_in_this_method": false, "net_moment_μB_per_formula_unit": 0.86, "magnetisation_T": 0.057, "site_moments_μB": {"Co": 1.31, "Ta": -0.14}, "spin_polarisation_at_fermi_level_percent": -58, "with_spin_orbit": {"sizes_of_spin_moments_μB": {"Co": 1.27}, "net_spin_moment_μB_per_formula_unit": 0.79}, "without_it_on_the_same_k_points": {"sizes_of_spin_moments_μB": {"Co": 1.28}, "net_spin_moment_μB_per_formula_unit": 0.78}, "list_of_orders": [{"order": "spins opposed in none of the Co–Co pairs at 3.45 Å, all at 6.75 Å and none at 8.13 Å", "energy_meV_per_magnetic_atom": -0.4}, {"order": "spins opposed in none of the Co–Co pairs at 3.45 Å, none at 6.75 Å and half at 8.13 Å", "energy_meV_per_magnetic_atom": -0.3}, {"order": "spins opposed in none of the Co–Co pairs at 3.45 Å, all at 6.75 Å and half at 8.13 Å", "energy_meV_per_magnetic_atom": -0.2}, {"order": "parallel spins", "energy_meV_per_magnetic_atom": 0}, {"order": "spins opposed in all of the Co–Co pairs at 3.45 Å, half at 6.75 Å and half at 8.13 Å (1.0 μB on Co)", "energy_meV_per_magnetic_atom": 48}]}, "ground_state": {"method": "r²SCAN+rVV10", "program": "dft", "energy_above_hull_meV_per_atom": 0}, "notes_on_the_results": {"notes": ["By their coarse meshes of k-points, the list's energies can be several meV off.", "The polarisation is averaged over about 0.1 eV, and is negative since it favours the minority spin.", "The magnetic order is undecided, since the lowest states are too close to rank with confidence. One of them has opposed spins and no net moment, and the values are for another.", "This is the lowest state found from 15 collinear starts. The list's distances and energies, per Co, are from rougher runs with fewer k-points, on the structure relaxed from parallel spins. The differences below zero are too small for those runs to tell, and the lowest had no final run. The list leaves out further states, from +0.3 up."]}}